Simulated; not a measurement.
{"property": "cleavage", "host": "SnS2", "host_structure": "1T", "plane": "(1 0 -1 0)", "series": ["The cleavage of 1T-SnS2", "The cleavage of 1T crystals on (1 0 -1 0)"], "definition": "The work of separation is the energy to part the crystal at a cut, per unit area, and so is the sum of the two new faces' energies. The rigid one moves the two sides apart with no atom relaxed, and the traction is its slope with the opening. The cut is the one with the lowest relaxed work that was found in the plane's own cell, and the lowest work also counts any wider cell that was searched. Griffith's toughness is the stress intensity at which a sharp mode-I crack on this plane releases the lowest work, by anisotropic elasticity in plane strain. It is given as a range over the directions of the crack's front. It leaves out lattice trapping and plastic flow, so a ductile metal's real toughness is far higher. The z axis is the plane's normal, so a slab's upper face is (1 0 -1 0).", "method": "r²SCAN+rVV10 in VASP 6.6.1 (a patched build), on 15 atoms that are 15.9 Å thick, in a cell of 3.66 × 5.96 Å, with about 12.5 Å of vacuum once they're apart. The learned potential PET-MAD ranked 4 cuts of the plane's own cell, and searched the lowest for other forms, in 94 relaxations from shakes and bursts of heat. It searched 3 doubled cells and the 2×2 one likewise, for reconstructions and stepped cuts, in 4450 more. r²SCAN+rVV10 then relaxed the starts that are listed, and every value and structure here is DFT's. No atom was added or removed, and a reconstruction of a longer period would be missed. Proposed forms in which a layer peels off were left out, since in a metastable crystal they begin another phase. So were clean faces on which the search's heat or hard shakes had put an atom on another element's site, or sunk one metal below another, which takes diffusion. The slab's middle, with 3 of its atoms, was held as in the crystal. The rest was relaxed on 24 k-points, and the energy is on 64 k-points, with Gaussian smearing of 0.1 eV and, where its faces differ, a dipole correction. A relaxation had that only if the slab has a gap and its two vacuum levels differ by over 1 eV. The closed cell has the same points in the plane, and its cut was opened by lengthening its third vector, with fewer points along that as it opens. All values are from plane waves to 600 eV and the PAW datasets Sn_d_GW and S_h. Stresses were corrected for the basis's Pulay stress. Moments, parallel on each face, were tried on the atoms that lose bonds, in the rigid cut and in any low slab with a gap under 0.6 eV. A magnetic state is given if it's over 4 meV lower, so where moments are just setting in, a traction can be too high by a few per cent of the peak. rev-vdW-DF2 and optB88-vdW repeated the key energies, and the traction at r²SCAN+rVV10's peak, as single points on its structures, strained to their own lattices. The other functionals had the starting moments of r²SCAN+rVV10's magnetic states, and tried no others. Bader's charges are from critic2. Neighbours are listed out to 3.14 Å, or to 1.22 times the nearest one's distance if that is more, and gaps are those on the k-mesh. There is no spin–orbit coupling, zero-point motion or temperature.", "known_errors": "On the cases calculated so far, the main method missed its check against published measurements, most of them taken from abstracts or at second hand: Griffith's toughness was off by 31% (0.18 MPa√m) at the median of 37 measured planes of brittle crystals, and too low in 25, and the order was right in 92% of the pairs whose measurements differ by over 30%. The plane of lowest toughness was one that is seen to cleave most readily in 36 of 47 crystals. In a sample of planes, a finer k-mesh or a thicker slab moved the work by under 1%, but by 3% where a face reconstructs deeply. Single points in a second code, our DFT code, on the same structures gave most works within 2%, and all within about 4%. With dispersion a slab still attracts its images: twice the vacuum raised such functionals' works by up to 0.013 J/m², which is 3% of a layered crystal's. A harder search of the wider cells was then added wherever a wider form competes, except in metallic elements, but such a plane may have a still lower one. The traction is that of the cut of the lowest rigid work, and on the learned potential another cut's peak is over 10% lower in 4% of planes. ", "rigid_work_of_separation_J_per_m2": {"r2SCAN+rVV10": 1.768, "rev-vdW-DF2": 1.532, "optB88-vdW": 1.549}, "relaxed_work_of_separation_J_per_m2": {"r2SCAN+rVV10": 1.141, "rev-vdW-DF2": 1.045, "optB88-vdW": 1.069}, "agreement_on_the_lowest_work": "The methods span 0.096 J/m², or 9% of their mean size.", "peak_traction_GPa": {"r2SCAN+rVV10": 12.4, "rev-vdW-DF2": 10.7, "optB88-vdW": 10.4}, "agreement_on_the_traction": "The methods span 2 GPa, or 18% of their mean size.", "opening_at_the_peak_r2SCAN+rVV10_ang": 0.51, "Griffith_toughness_r2SCAN+rVV10_MPa_sqrt_m": [0.268, 0.378], "stiffness_along_the_normal_r2SCAN+rVV10_GPa": 135, "cut": {"bonds_broken_in_the_cell": "2 Sn–S of 2.57 Å", "outermost_atoms": "1 S on both faces", "gap_between_its_atomic_planes_ang": 1.06, "bonds_broken_per_nm2": 9.2, "rigid_work_per_broken_bond_r2SCAN+rVV10_eV": 1.2}, "perfect_crystal_r2SCAN+rVV10": {"space_group": "P-3m1 (164)", "conventional_cell_to_which_the_indices_refer": {"a_ang": 3.663, "c_ang": 5.958, "gamma": 120.0}, "gap_eV": 1.73, "atoms": [{"element": "S", "neighbours_ang": "3 Sn at 2.572", "bader_charge_e": -0.84}, {"element": "Sn", "neighbours_ang": "6 S at 2.572", "bader_charge_e": 1.67}]}, "rigid_opening_r2SCAN+rVV10": {"columns": ["opening_ang", "energy_J_per_m2", "traction_GPa", "gap_eV"], "rows": ["0 | 0.0 | 0.01 | 1.77", "0.15 | 0.059 | 7.12 | 1.69", "0.3 | 0.197 | 10.9 | 1.61", "0.45 | 0.373 | 12.3 | 1.54", "0.51 | 0.447 | 12.4 | 1.51", "0.6 | 0.558 | 12.2 | 1.48", "0.8 | 0.789 | 10.8 | 1.37", "1.05 | 1.028 | 8.26 | 1.2", "1.4 | 1.262 | 5.32 | 1.1", "1.9 | 1.459 | 2.9 | 1.06", "2.6 | 1.601 | 1.42 | 1.07", "3.6 | 1.691 | 0.55 | 1.11", "apart | 1.768 | – | 1.13"]}, "starts_on_the_coarser_mesh_r2SCAN+rVV10": [{"start": "the rigid cut", "work_J_per_m2": 1.14, "ended": "as the one given"}, {"start": "the rigid cut", "cut": {"bonds_broken_in_the_cell": "3 Sn–S of 2.57 Å", "outermost_atoms": "1 Sn on the upper face and 1 S on the lower", "gap_between_its_atomic_planes_ang": 1.06}, "work_J_per_m2": 2.75}, {"start": "the potential's lowest", "cut": {"bonds_broken_in_the_cell": "3 Sn–S of 2.57 Å", "outermost_atoms": "1 Sn on the upper face and 1 S on the lower", "gap_between_its_atomic_planes_ang": 1.06}, "work_J_per_m2": 1.55}, {"start": "a shake of the best", "work_J_per_m2": 1.14}], "relaxed_slab_r2SCAN+rVV10": {"slab_gap_eV": 1.76, "ionisation_energy_of_the_highest_filled_level_which_may_be_a_surface_state_eV": 7.01, "outermost_atoms_of_either_face": [{"element": "S", "depth_ang": 0.0, "moved_outwards_ang": 0.27, "moved_sideways_ang": 0.27, "neighbours_ang": "2 Sn at 2.455", "bader_charge_e": -0.77}, {"element": "Sn", "depth_ang": 1.36, "moved_outwards_ang": -0.04, "moved_sideways_ang": 0.29, "neighbours_ang": "2 S at 2.455, 1 S at 2.497, 2 S at 2.634", "bader_charge_e": 1.6}, {"element": "S", "depth_ang": 2.32, "moved_outwards_ang": 0.07, "moved_sideways_ang": 0.12, "neighbours_ang": "1 Sn at 2.557, 2 Sn at 2.634", "bader_charge_e": -0.82}], "structure": {"cell_ang": [[3.663, 0.0, 0.0], [0.0, 5.958, 0.0], [0.0, 0.0, 27.3]], "atoms_ang": ["S 0.000 -4.766 5.982", "Sn 1.831 0.293 7.347", "S 0.000 -1.344 8.297", "S 1.831 -4.393 9.496", "Sn 3.663 0.007 10.468", "S 1.831 -1.451 11.520", "S 3.663 -4.494 12.594", "Sn 5.494 0.000 13.652", "S 3.663 -1.464 14.709", "S 5.494 -4.507 15.783", "Sn 7.326 -0.007 16.835", "S 5.494 -1.565 17.807", "S 7.326 -4.614 19.006", "Sn 9.157 -0.293 19.956", "S 7.326 -1.192 21.321"]}}, "run_times": ["r²SCAN+rVV10 relaxation of the crystal, in VASP (3 atoms): 1,104 s on 16 vCPUs (Intel Xeon).", "a search of cuts and their faces on the learned potential PET-MAD (15 atoms): 151 s on 16 vCPUs (AMD EPYC).", "r²SCAN+rVV10 relaxation of a slab, in VASP, 3 runs (15 atoms): 683 to 1,566 s each on 16 vCPUs (AMD EPYC).", "r²SCAN+rVV10 relaxation of a slab, from a shake, in VASP (15 atoms): 1,084 s on 16 vCPUs (Intel Xeon).", "r²SCAN+rVV10 single point of a slab, in VASP, 4 runs (15 atoms): 244 to 1,262 s each on 16 vCPUs (AMD EPYC, Intel Xeon).", "r²SCAN+rVV10 single point of the closed cell, in VASP (15 atoms): 455 s on 16 vCPUs (Intel Xeon).", "r²SCAN+rVV10 single point of a partly opened cut, in VASP, 11 runs (15 atoms): 310 to 1,106 s each on 16 vCPUs (AMD EPYC, Intel Xeon).", "rev-vdW-DF2 relaxation of the crystal, in VASP (3 atoms): 253 s on 16 vCPUs (AMD EPYC).", "rev-vdW-DF2 single point of the closed cell, in VASP (15 atoms): 211 s on 16 vCPUs (AMD EPYC).", "rev-vdW-DF2 single point of a slab, in VASP, 2 runs (15 atoms): 260 to 309 s each on 16 vCPUs (AMD EPYC).", "rev-vdW-DF2 single point of a partly opened cut, in VASP (15 atoms): 256 s on 16 vCPUs (Intel Xeon).", "optB88-vdW relaxation of the crystal, in VASP (3 atoms): 255 s on 16 vCPUs (AMD EPYC).", "optB88-vdW single point of the closed cell, in VASP (15 atoms): 201 s on 16 vCPUs (AMD EPYC).", "optB88-vdW single point of a slab, in VASP, 2 runs (15 atoms): 458 to 651 s each on 16 vCPUs (AMD EPYC).", "optB88-vdW single point of a partly opened cut, in VASP (15 atoms): 317 s on 16 vCPUs (AMD EPYC).", "a search of faces in a wider cell on the learned potential PET-MAD, 8 runs (30 to 60 atoms): 539 to 4,083 s each on 16 vCPUs (AMD EPYC, Intel Xeon).", "r²SCAN+rVV10 phonons and stiffness of the unstrained crystal, in VASP (24 atoms): 2,078 s on 32 vCPUs (AMD EPYC)."]}